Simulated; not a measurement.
{"property": "binding of a point defect to a dislocation", "host": "Ta", "host_structure": "bcc", "dislocation": "1/2⟨111⟩ 71° mixed dislocation", "burgers_vector": "1/2⟨111⟩, 2.84 Å long", "line": "⟨111⟩", "glide_plane": "{110}", "defect": "V in place of Ta", "series": ["Substitutes for Ta, and its vacancy, at the 1/2⟨111⟩ 71° mixed dislocation in Ta, by defect", "V in place of Ta at the dislocations of Ta, by dislocation", "Substitutional V at the 1/2⟨111⟩ 71° mixed dislocation in bcc elements, by host"], "definition": "The defect's energy in the perfect crystal less that at its best place found at the core, each over the same cell without it, so that a positive value means attraction. The defect is defined by the atoms added and removed, and may take any shape.", "cell": "A periodic cell of 414 atoms, 8.5 Å long along the line, has two straight dislocations of opposite sign. Each lies 19 Å from the nearest other, and the cell was strained to cancel its mean normal stresses across the line, which leaves shear stresses of up to 0.2 GPa. One dislocation takes the defect.", "method": "Plane-wave PAW DFT in our DFT code, at 0 K, with no vibrations or spin–orbit coupling. Every run has a cutoff of 330 eV (the middle of its fade, and below the program's default for many elements), with our DFT code's larger frozen core for Ta, and Gaussian smearing of 0.25 eV. PBEsol relaxed the structures, at its own lattice. The values in r²SCAN and RPBE are single points on those, scaled to each one's own volume. Each supercell's energy follows our DFT code's search for lower electronic states, magnetic ones included. The reference is a perfect supercell of 216 atoms with the same length along the line. Forces are under 0.02 eV/Å, with the atoms over 11 Å across the line from the defect held, on a 1×1×2 k-mesh that is shifted by a quarter step. Half-shifted meshes of 2×2×7 and 3×3×7 in the two cells, run from the same moments with no new search, change PBEsol's binding by -0.01 eV, which is added to each method's value. They also decide between places within 0.08 eV.", "search": "At the core the learned potential PET-OMat made 33 relaxations, from unlike sites and from random leaps. DFT relaxed 5 structures: the lowest of those and some sites picked for their strain or bonding. The perfect crystal was searched likewise, with 1 in DFT.", "known_errors": "This kind of calculation narrowly missed its check against measurements. r²SCAN gave 9 of 13 bindings within a factor of 1.5 (median error 18%), while H in Al, N in Fe, O in Ta and Ag in Al were 36 to 70% too weak. Differences between like cases had 13 of 16 signs right, but a median error of 53%, where 50% was allowed. That covers only the hosts Al, Fe, Ni, Cu, Ag, Ta and W. In a test with embedded-atom potentials, this cell bound a vacancy 14% more strongly in W and 15% more strongly in Fe than a cell over twice as wide. In 5 DFT repeats, a line at least half as long again changed the binding by 0.015 eV (3%) on average. In 11 random cases, a search twice as wide and from another seed changed none by over 0.03 eV (3%). On nine bindings in Al, Cu, Mo and W, eight of them in smaller cells, r²SCAN in VASP differed by 0.012 eV (2%) on average, and by at most 0.035 eV (9%). On 27 in Al, Nb and Ta it differed by 0.029 eV (4%) on average, and most for Fe, whose moments differed too: by 0.12 eV (14%) in Ta, and by 0.23 eV in Nb, where our DFT code found no binding. In 58 tests of r²SCAN, PBEsol and RPBE on small cells, these settings gave forces within 0.5% of those at 600 eV with the default cores.", "binding_energy_eV": {"PBEsol": 0.59, "r²SCAN": 0.53, "RPBE": 0.54}, "agreement": "All find attraction. They span 0.06 eV, or 11% of their mean size.", "by_place": {"about": "PBEsol's binding at each unlike place that it relaxed, on the relaxations' mesh, plus the finer meshes' change of the best place's binding. So the other rows can be 0.1 eV off.", "columns": ["x from the core's middle (Å)", "y", "the clean site's volume (% over the crystal's)", "nearest atoms", "binding (eV)"], "rows": [[-1.2, -0.7, -4.4, "9 Ta at 2.47–2.95 Å", 0.59], [1.2, -0.7, -4.3, "9 Ta at 2.47–2.95 Å", 0.58], [-3.7, -0.5, -1.4, "8 Ta at 2.49–3.03 Å", 0.33], [-2.6, -12.4, -0.2, "14 Ta at 2.76–3.29 Å", 0.02, "between the dislocations"], [-1.5, 1.9, 9.8, "11 Ta at 2.72–3.37 Å", -0.24]]}, "structures_in_PBEsol": {"about": "Of the main states. Atoms are given in Å from the guest, with z along the line, and at the core y normal to {110}. The crystal's nearest neighbours are 2.84 Å apart. A Löwdin charge depends on its basis, and suits only a comparison of the two places.", "clean_core": {"atoms_unlike_the_crystal's_by_common_neighbour_analysis_in_2.84_ang_of_line": {"other": 4}}, "at_the_core": {"ang_from_the_core's_middle": 1.4, "side": "the extra half-plane's (compressed)", "clean_site's_Voronoi_volume_percent_over_the_crystal's": -4.4, "nearest_atoms": "9 Ta at 2.47–2.95 Å", "ang_off_its_site": 0.07, "host_atoms_that_moved_over_0.3_bonds": 0, "Lowdin_charge_e": 0.33, "moment_added_to_the_cell_muB": 0.0, "atoms": ["V 0.00 0.00 0.00", "Ta -2.32 0.28 -0.81", "Ta 2.27 0.11 1.02", "Ta 1.20 -2.32 -0.88", "Ta -1.32 -2.22 1.04", "Ta -0.27 2.47 1.32", "Ta 0.02 0.05 -2.81", "Ta 0.01 0.05 2.82", "Ta -0.24 2.48 -1.47", "Ta 2.36 0.10 -1.77", "Ta -2.41 0.27 1.99", "Ta -1.33 -2.25 -1.79", "Ta 1.21 -2.35 1.95", "Ta 2.78 2.56 -0.27", "Ta -3.21 2.69 0.32"]}, "in_the_perfect_crystal": {"nearest_atoms": "14 Ta at 2.79–3.28 Å", "ang_off_its_site": 0.0, "host_atoms_that_moved_over_0.3_bonds": 0, "Lowdin_charge_e": 0.37, "moment_added_to_the_cell_muB": 0.0, "atoms": ["V 0.00 0.00 0.00", "Ta -1.31 -2.28 0.93", "Ta 1.31 2.28 -0.93", "Ta -1.31 2.28 0.93", "Ta 1.32 -2.28 -0.93", "Ta -2.63 0.00 -0.93", "Ta 2.63 0.00 0.93", "Ta 0.00 0.00 -2.80", "Ta 0.00 0.00 2.80", "Ta -1.34 -2.31 -1.89", "Ta 1.34 2.31 1.89", "Ta 1.34 -2.31 1.90", "Ta -1.34 2.32 -1.90", "Ta -2.67 0.00 1.90", "Ta 2.67 0.00 -1.90"]}}, "run_times": ["PBEsol relaxation of the host alone in the dipole's cell, with a search for lower electronic states, in our DFT code (414 atoms): 94 s on one H200.", "a search of a defect's sites and shapes, with the learned potential PET-OMat, 2 runs (216 to 414 atoms): 46 to 74 s each on 16 vCPUs (Intel Xeon).", "PBEsol relaxation of the defect in the dipole's cell, with a search for lower electronic states, in our DFT code, 5 runs (414 atoms): 95 to 97 s each on one H100.", "PBEsol single point of the host alone in the dipole's cell, on a finer mesh, in our DFT code (414 atoms): 33 s on one H200.", "PBEsol single point of the defect in the dipole's cell, on a finer mesh, in our DFT code, 2 runs (414 atoms): 30 to 31 s each on one H100.", "r²SCAN single point of the defect in the dipole's cell, with a search for lower electronic states, in our DFT code (414 atoms): 163 s on one H100.", "r²SCAN single point of the host alone in the dipole's cell, with a search for lower electronic states, in our DFT code (414 atoms): 128 s on one H100.", "RPBE single point of the defect in the dipole's cell, with a search for lower electronic states, in our DFT code (414 atoms): 80 s on one H100.", "RPBE single point of the host alone in the dipole's cell, with a search for lower electronic states, in our DFT code (414 atoms): 69 s on one H200.", "PBEsol relaxation of the host alone in the perfect supercell, with a search for lower electronic states, in our DFT code (216 atoms): 680 s on 16 vCPUs (AMD EPYC).", "PBEsol relaxation of the defect in the perfect supercell, with a search for lower electronic states, in our DFT code (216 atoms): 31 s on one H100.", "PBEsol single point of the host alone in the perfect supercell, on a finer mesh, in our DFT code (216 atoms): 20 s on one H200.", "PBEsol single point of the defect in the perfect supercell, on a finer mesh, in our DFT code (216 atoms): 19 s on one H100.", "r²SCAN single point of the defect in the perfect supercell, with a search for lower electronic states, in our DFT code (216 atoms): 44 s on one H100.", "r²SCAN single point of the host alone in the perfect supercell, with a search for lower electronic states, in our DFT code (216 atoms): 1,587 s on 16 vCPUs (AMD EPYC).", "RPBE single point of the defect in the perfect supercell, with a search for lower electronic states, in our DFT code (216 atoms): 30 s on one H100.", "RPBE single point of the host alone in the perfect supercell, with a search for lower electronic states, in our DFT code (216 atoms): 688 s on 16 vCPUs (AMD EPYC)."]}